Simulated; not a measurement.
{"property": "local vibrational modes of a defect", "host": "zinc-blende GaP", "formula": "GaP", "defect": "Be on a site of Ga", "symbol": "Be_Ga", "charge": "-1", "space_group_of_the_host": "F-43m", "series": ["Local modes of an atom on a site of Ga in zinc-blende GaP", "Local modes of Be_Ga in zinc-blende GaP, by charge", "Local modes of Be_Ga(-1) across hosts"], "method": "Every value is calculated by DFT, and not measured, in the plane-wave PAW program VASP 6.6.1, and is in the meta-GGA r²SCAN unless it's under another method's name. The cell has 64 sites, on the lattice of r²SCAN in our DFT code, with a shifted 2×2×2 k-mesh, a cutoff of 500 eV and the PAW files Be, Ga_d_GW and P_GW. Its charge has a uniform background, and its forces no correction for that. Each run began with a rough one in PBEsol, from neutral atoms, whose mismatch in charge can set off a BRMIX warning there. The form and spin that it starts from were the lowest at this charge in HSE06, in a search of many sites, shapes and spins in our DFT code, on an earlier build, in which this charge is stable for some Fermi levels. That leaves out states whose carrier spreads into the host's bands. Such a search misses a lower form in about 4% of cases. r²SCAN relaxed that start, and moved the light atom (Be#1) by ±0.02 Å along three axes. The other force constants began as the perfect supercell's in r²SCAN, with guessed springs for new bonds. Those that a local mode needs were then calculated, by further moves along it, until at least 95% of it lay along calculated moves. That analysis is by our own code. To compare methods, r²SCAN, the screened hybrid HSE06 and the GGAs PBEsol and RPBE were each set to relax the defect in a cell of 64 sites with one k-point, and to move it there along the highest of those modes, up to three (only the highest of a degenerate set), allowing for a small change in their shape. All keep that one lattice. Each method's own would change its values. There is no dispersion term, spin–orbit coupling, temperature or zero-point expansion of the lattice.", "lab_check": "For modes of heavier atoms, r²SCAN passed a check against 45 measured lines in semiconductors, with none in an oxide. It found no mode for one. Its harmonic values of the rest were 2.0% off on average and 9% at worst, and its changes between defects in one host were 8% off, with the right sign in 269 of the 270 that were over 3%. HSE06 was about 2% off, and PBEsol and RPBE 3 to 4% too low. Over both H and heavier atoms, 45 isotope shifts were 4.6% off. Most of the measured lines were read in abstracts, reviews and tables, and no mode in a gap of the host's bands was among them.", "known_error": "No larger cell was tried in this host. In silicon, a cell of this size with this k-mesh mostly gave wavenumbers up to 3% lower than one of 216 sites, and another structure for H beside Pt or Ag. Harder PAW files at 950 eV changed 115 defects' modes by 0.5% on average and 7% at most. Moving every atom changed three defects' by at most 0.2%. A mode near a band's edge can count as local in one cell and not in another, and one can be missed if it's weakly localised, above all in a gap, or if it lies mostly on a displaced neighbour. Under 1,000 cm⁻¹ HSE06's values, which come from its forces, are now and then rough. ", "definitions": "A local mode here lies outside the perfect crystal's phonon bands (over 1% above their top, or in a gap and 2.5% clear of them), and has at least 30% of its kinetic energy on the light atoms and their neighbours. The defect's other atoms may have modes of their own, which are given apart, and only where they were calculated and lie over 2% above the bands. The point group is that of the atoms within about 3 Å of the defect, to 0.05 Å. Modes that it makes degenerate are given as one, at their mean, since the cell's shape and its k-points can split them, and can lower the point group too. Wavenumbers are harmonic unless they're called anharmonic, and are for each element's commonest isotope. Whether a mode shows in infrared absorption or Raman scattering isn't calculated. A light atom's force constants and own wavenumbers are with every other atom held, along its three principal axes, and aren't lines of a spectrum. Its quartiles are those of the wavenumbers among which its kinetic energy along that axis is shared once all atoms move. Inside the host's bands these are rough, since they rest mostly on the perfect crystal's force constants, and are no sharp lines. A small v is a vacancy.", "structure_in_r²SCAN": {"shape": "One Be lies on a 4-fold site of Ga, with 4 P at 2.22 Å.", "point_group": "Td", "atoms_Å": {"Be#1": "0.000 0.000 0.000", "P#2": "1.280 1.282 1.281", "P#3": "-1.280 1.281 -1.281", "P#4": "1.280 -1.280 -1.282", "P#5": "-1.282 -1.280 1.281", "Ga#6": "-0.024 -2.689 2.689"}, "largest_force_left_eV/Å": 0.003}, "electrons_in_r²SCAN": {"net_spin_μB": 0, "least_gap_within_one_spin_at_the_k_point_eV": 2.37, "energies_of_other_net_spins_above_it_unrelaxed_with_64_sites_and_one_k_point_eV": {"2 μB": 2.28}}, "top_of_the_host's_phonon_bands_in_r²SCAN": "398 cm⁻¹, from the force constants of a perfect cell of 216 sites. Those lack the long-range field of the longest longitudinal optical waves, which may lie higher, or in a gap. Without that field a gap among the optical bands can also close, and a mode in it then isn't listed.", "local_modes": [{"r²SCAN_wavenumber_cm⁻¹": 513, "degeneracy": 3, "split_in_this_cell_into_cm⁻¹": [513, 513, 512], "lies": "29% above the host's phonon bands", "shares_of_its_kinetic_energy": {"Be#1": 0.82, "P#3": 0.04, "P#2": 0.04, "P#4": 0.04, "P#5": 0.04}, "by_method_with_64_sites_and_one_k_point_cm⁻¹": {"r²SCAN": 492, "HSE06": 506, "PBEsol": 516, "RPBE": 525}, "methods'_range_as_%_of_their_mean": 6.4}, {"r²SCAN_wavenumber_cm⁻¹": 314, "degeneracy": 1, "lies": "in the gap between the host's phonon bands, from 255 to 329 cm⁻¹", "motion": "It's mostly a motion of other atoms, with under a tenth of its kinetic energy on Be#1.", "shares_of_its_kinetic_energy": {"P#3": 0.17, "P#2": 0.13, "P#4": 0.12, "P#5": 0.09}, "moves_for_a_longest_of_1": {"Be#1": "-0.01 0.13 -0.10", "P#2": "0.47 0.49 0.53", "P#3": "-0.58 0.57 -0.59", "P#4": "0.51 -0.49 -0.43", "P#5": "-0.38 -0.45 0.42", "Ga#6": "0.00 0.05 -0.04"}, "changes_of_bonds_with_those_moves": {"Be#1–P#3": 0.86, "Be#1–P#2": 0.85, "Be#1–P#4": 0.85, "Be#1–P#5": 0.85}, "by_method_with_64_sites_and_one_k_point_cm⁻¹": {"r²SCAN": 321, "HSE06": 321, "PBEsol": 310, "RPBE": 321}, "methods'_range_as_%_of_their_mean": 3.5}, {"r²SCAN_wavenumber_cm⁻¹": 286, "degeneracy": 3, "split_in_this_cell_into_cm⁻¹": [287, 286, 285], "lies": "in the gap between the host's phonon bands, from 255 to 329 cm⁻¹", "motion": "It's mostly a motion of other atoms, with under a tenth of its kinetic energy on Be#1.", "shares_of_its_kinetic_energy": {"P#5": 0.12, "P#4": 0.11, "P#2": 0.11, "P#3": 0.1, "Be#1": 0.09, "Ga#6": 0.04}, "by_method_with_64_sites_and_one_k_point_cm⁻¹": {"r²SCAN": 288, "HSE06": 289, "PBEsol": 278, "RPBE": 284}, "methods'_range_as_%_of_their_mean": 3.8}], "light_atoms_in_r²SCAN": [{"atom": "Be#1", "neighbours_Å": {"P#3": 2.218, "P#2": 2.219, "P#4": 2.219, "P#5": 2.219}, "principal_axes": [{"axis": "-0.81 0.38 -0.45", "force_constant_eV/Å²": 7.51, "own_wavenumber_cm⁻¹": 476, "quartiles_cm⁻¹": [510, 510, 510]}, {"axis": "-0.33 0.33 0.88", "force_constant_eV/Å²": 7.5, "own_wavenumber_cm⁻¹": 476, "quartiles_cm⁻¹": [510, 510, 510]}, {"axis": "0.49 0.86 -0.14", "force_constant_eV/Å²": 7.5, "own_wavenumber_cm⁻¹": 476, "quartiles_cm⁻¹": [510, 510, 510]}]}], "bonds_by_method_with_64_sites_and_one_k_point_Å": {"mean from Be#1 to P#3, P#2, P#4 and P#5": {"r²SCAN": 2.217, "HSE06": 2.211, "PBEsol": 2.206, "RPBE": 2.191}}, "host_crystal": {"primitive_cell_Å": ["2.7260 -2.7260 0.0000", "-2.7260 0.0000 -2.7260", "2.7260 2.7260 0.0000"], "supercell_matrices": {"64 sites": [[-2, -4, -2], [-2, 0, 2], [-2, 0, -2]]}}, "run_times": ["r²SCAN relaxation, force constants and local modes, in VASP, in the small cell, on a 2×2×2 k-mesh (64 atoms): 5,239 s on 32 vCPUs (AMD EPYC).", "r²SCAN relaxation and displacements, in VASP, in the small cell (64 atoms): 684 s on 16 vCPUs (AMD EPYC).", "HSE06 relaxation and displacements, in VASP, in the small cell (64 atoms): 2,724 s on 32 vCPUs (AMD EPYC).", "PBEsol relaxation and displacements, in VASP, in the small cell (64 atoms): 310 s on 16 vCPUs (AMD EPYC).", "RPBE relaxation and displacements, in VASP, in the small cell (64 atoms): 360 s on 16 vCPUs (AMD EPYC).", "r²SCAN single point at another spin, in VASP, in the small cell (64 atoms): 283 s on 16 vCPUs (AMD EPYC)."]}